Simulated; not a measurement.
{"formula": "CaRh6SiP3", "space_group": "P-6m2", "property": "Bader charges", "method": {"name": "r²SCAN, with Bader's analysis of the density", "program": "our DFT code", "known_error": "In our tests on over 100 crystals, our DFT code's and VASP's mean charges of an element differed by 0.01 e in the median, and by about 0.3 e at most, in perchlorates, where our DFT code's match a calculation with all the electrons."}, "notes": ["Sites are numbered by element in the order of the structure's list, and are given only where an element's atoms differ by 0.05 e or more.", "A Bader charge is not an oxidation state: in a salt it's usually smaller, and in an alloy it also counts how the atoms share the space.", "Our own script averages the atoms' charges, and gives any maximum of the density on a bond between two like atoms of a non-metal or metalloid to those atoms.", "Electrons between the atoms, as in an electride, count as an atom's unless the density has a maximum there."], "values": {"mean_charges_e": {"Ca": 1.39, "Rh": -0.26, "Si": 0.9, "P": -0.24}, "charges_of_unlike_sites_e": {"Rh1": -0.12, "Rh2": -0.41}, "mean_basin_volumes_Å3": {"Ca": 11.7, "Rh": 15.3, "Si": 9.2, "P": 14.3}}, "structure": {"cell": {"a": 7.004, "c": 3.662}, "sites": [["Ca", "1a", 0, 0, 0], ["Rh", "3j", 0.5358, 0.4642, 0], ["Rh", "3k", 0.198, 0.802, 0.5], ["Si", "1c", "1/3", "2/3", 0], ["P", "3k", 0.8107, 0.1893, 0.5]], "relaxed_in": "r²SCAN", "starting_structure": "a guess, made by putting other elements into another crystal's structure, and relaxing or resizing it with learned potentials"}, "ground_state": {"method": "r²SCAN", "program": "our DFT code", "energy_above_hull_meV_per_atom": 1, "magnetic_order": "none"}, "run_times": {"this_property": ["Our DFT code, r²SCAN single point with Bader charges (11 atoms, 686 k-points): 49 s on 4 vCPUs (AMD EPYC)."]}}